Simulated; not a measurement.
{"series": "Adsorption of water and the alcohols, ROH, on amorphous SiO₂ with 4.1 Si–CH₃ per nm²", "what_changes": "the group R", "about": "These values are gathered from the members' own records, and the series may have further members that aren't given here. A pair of members is compared in the methods that have both. The methods disagree on it if two put it in opposite orders, each by more than any stated margin, and it's otherwise too close to tell if one is within that margin. Signs are counted likewise. A percentage is null where the mean size is within the margin. Agreement between methods doesn't show that they're right.", "quantities": [{"quantity": "adsorption energy, in eV", "methods_and_checks": ["Plane-wave PAW DFT, with one adsorbate in a periodic slab's cell. A learned potential proposed the poses, r²SCAN+rVV10 relaxed the best, and the other functionals took its lowest structure, which they relaxed again on metals and left as it was elsewhere, so another form may be lower in them. Each value is for the lowest structure found in which the adsorbate stays whole, counted from the clean slab and the free adsorbate, and is negative for binding. A member that reacted in every start, or in effect in its lowest structure, is missing. Reactions weren't searched for and no barrier was calculated, so a member with no remark on a lower product may be only metastable too. Members can also differ in their cell, as each one's coverage shows, and unlike surfaces in their slab's thickness and in how fully they're ended."], "members": [{"member": "H2O", "note": "0.7 per nm²; hydrogen-bonded, reaching below the outermost atoms; its class is unchecked against measurements", "r²SCAN+rVV10": -0.43, "rev-vdW-DF2": -0.39, "RPBE-D3": -0.37, "HSE06-D3": -0.41, "ωB97M-V": -0.41}, {"member": "MeOH", "note": "0.7 per nm²; hydrogen-bonded, reaching below the outermost atoms; its class is unchecked against measurements", "r²SCAN+rVV10": -0.43, "rev-vdW-DF2": -0.41, "RPBE-D3": -0.43, "HSE06-D3": -0.45, "ωB97M-V": -0.44}, {"member": "EtOH", "note": "0.7 per nm²; no bond to the surface, reaching below the outermost atoms; its class is unchecked against measurements", "r²SCAN+rVV10": -0.5, "rev-vdW-DF2": -0.46, "RPBE-D3": -0.47, "HSE06-D3": -0.53, "ωB97M-V": -0.54}, {"member": "iPrOH", "note": "0.7 per nm²; no bond to the surface, reaching below the outermost atoms; its class is unchecked against measurements", "r²SCAN+rVV10": -0.52, "rev-vdW-DF2": -0.5, "RPBE-D3": -0.54, "HSE06-D3": -0.57, "ωB97M-V": -0.57}, {"member": "BuOH", "note": "0.7 per nm²; no bond to the surface, reaching below the outermost atoms; its class is unchecked against measurements", "r²SCAN+rVV10": -0.6, "rev-vdW-DF2": -0.58, "RPBE-D3": -0.61, "HSE06-D3": -0.66, "ωB97M-V": -0.66}], "agreement": {"margin": 0.05, "all methods": {"on_each_member's_sign": {"agree": 5, "disagree": 0}, "on_each_pair's_order": {"agree": 7, "disagree": 0, "too_close_to_tell": 3}}, "rev-vdW-DF2 against r²SCAN+rVV10": {"on_each_member's_sign": {"agree": 5, "disagree": 0}, "on_each_pair's_order": {"agree": 7, "disagree": 0, "too_close_to_tell": 3}, "mean_difference": 0.028, "mean_absolute_difference_as_percent_of_the_mean_size": 5.6, "mean_absolute_difference_in_changes_between_members_as_percent_of_their_mean_size": 14.0}, "RPBE-D3 against r²SCAN+rVV10": {"on_each_member's_sign": {"agree": 5, "disagree": 0}, "on_each_pair's_order": {"agree": 7, "disagree": 0, "too_close_to_tell": 3}, "mean_difference": 0.012, "mean_absolute_difference_as_percent_of_the_mean_size": 4.8, "mean_absolute_difference_in_changes_between_members_as_percent_of_their_mean_size": 46.5}, "HSE06-D3 against r²SCAN+rVV10": {"on_each_member's_sign": {"agree": 5, "disagree": 0}, "on_each_pair's_order": {"agree": 8, "disagree": 0, "too_close_to_tell": 2}, "mean_difference": -0.028, "mean_absolute_difference_as_percent_of_the_mean_size": 7.3, "mean_absolute_difference_in_changes_between_members_as_percent_of_their_mean_size": 44.2}, "ωB97M-V against r²SCAN+rVV10": {"on_each_member's_sign": {"agree": 5, "disagree": 0}, "on_each_pair's_order": {"agree": 8, "disagree": 0, "too_close_to_tell": 2}, "mean_difference": -0.028, "mean_absolute_difference_as_percent_of_the_mean_size": 7.3, "mean_absolute_difference_in_changes_between_members_as_percent_of_their_mean_size": 46.5}}}]}